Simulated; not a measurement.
{"series": "Adsorption of iPrOH on wurtzite ZnO(10-10)", "what_changes": "how the surface is ended", "about": "These values are gathered from the members' own records, and the series may have further members that aren't given here. A pair of members is compared in the methods that have both. The methods disagree on it if two put it in opposite orders, each by more than any stated margin, and it's otherwise too close to tell if one is within that margin. Signs are counted likewise. A percentage is null where the mean size is within the margin. Agreement between methods doesn't show that they're right.", "quantities": [{"quantity": "adsorption energy, in eV", "methods_and_checks": ["Plane-wave PAW DFT, with one adsorbate in a periodic slab's cell. A learned potential proposed the poses, r²SCAN+rVV10 relaxed the best, and the other functionals took its lowest structure, which they relaxed again on metals and left as it was elsewhere, so another form may be lower in them. Each value is for the lowest structure found in which the adsorbate stays whole, counted from the clean slab and the free adsorbate, and is negative for binding. A member that reacted in every start, or in effect in its lowest structure, is missing. Reactions weren't searched for and no barrier was calculated, so a member with no remark on a lower product may be only metastable too. Members can also differ in their cell, as each one's coverage shows, and unlike surfaces in their slab's thickness and in how fully they're ended."], "members": [{"member": "bare wurtzite ZnO(10-10)", "note": "0.7 per nm²; O bonded to the surface's Zn at 2.02 Å, hydrogen-bonded", "r²SCAN+rVV10": -1.64, "rev-vdW-DF2": -1.44, "RPBE-D3": -1.52, "HSE06-D3": -1.57, "ωB97M-V": -1.6}, {"member": "fluorinated wurtzite ZnO(10-10), with 11.9 F per nm²", "note": "0.7 per nm²; O bonded to the surface's Zn at 1.98 Å, hydrogen-bonded, with 1 Zn–O bond of the slab opened; counted from a metastable form of the clean slab; its class is unchecked against measurements", "r²SCAN+rVV10": -1.23, "rev-vdW-DF2": -1.12, "RPBE-D3": -1.06, "HSE06-D3": -1.15, "ωB97M-V": -1.22}, {"member": "hydroxylated wurtzite ZnO(10-10), with 3.0 terminal OH, 3.0 bridging OH and 3.0 H₂O per nm²", "note": "0.7 per nm²; hydrogen-bonded; its class is unchecked against measurements", "r²SCAN+rVV10": -0.86, "rev-vdW-DF2": -0.74, "RPBE-D3": -0.71, "HSE06-D3": -0.81, "ωB97M-V": -0.79}], "agreement": {"margin": 0.05, "all methods": {"on_each_member's_sign": {"agree": 3, "disagree": 0}, "on_each_pair's_order": {"agree": 3, "disagree": 0}}, "rev-vdW-DF2 against r²SCAN+rVV10": {"on_each_member's_sign": {"agree": 3, "disagree": 0}, "on_each_pair's_order": {"agree": 3, "disagree": 0}, "mean_difference": 0.143, "mean_absolute_difference_as_percent_of_the_mean_size": 11.5, "mean_absolute_difference_in_changes_between_members_as_percent_of_their_mean_size": 11.5}, "RPBE-D3 against r²SCAN+rVV10": {"on_each_member's_sign": {"agree": 3, "disagree": 0}, "on_each_pair's_order": {"agree": 3, "disagree": 0}, "mean_difference": 0.147, "mean_absolute_difference_as_percent_of_the_mean_size": 11.8, "mean_absolute_difference_in_changes_between_members_as_percent_of_their_mean_size": 6.4}, "HSE06-D3 against r²SCAN+rVV10": {"on_each_member's_sign": {"agree": 3, "disagree": 0}, "on_each_pair's_order": {"agree": 3, "disagree": 0}, "mean_difference": 0.0667, "mean_absolute_difference_as_percent_of_the_mean_size": 5.4, "mean_absolute_difference_in_changes_between_members_as_percent_of_their_mean_size": 3.8}, "ωB97M-V against r²SCAN+rVV10": {"on_each_member's_sign": {"agree": 3, "disagree": 0}, "on_each_pair's_order": {"agree": 3, "disagree": 0}, "mean_difference": 0.04, "mean_absolute_difference_as_percent_of_the_mean_size": 3.2, "mean_absolute_difference_in_changes_between_members_as_percent_of_their_mean_size": 7.7}}}]}